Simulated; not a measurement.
{"material": "amorphous Ge₂₇Se₇₃", "family": "chalcogenide glasses", "design": {"Ge": 27, "As": 0, "Sb": 0, "Si": 0, "Ga": 0, "chalcogens": {"Se": 100}}, "nominal_atomic_percent": {"Ge": 27, "Se": 73.0}, "method": "One small cell of this glass, which a learned potential quenched from the melt. r²SCAN-D3 in the DFT code relaxed the atoms without spin, in a cell whose volume the potential had set, and HSE06 was run on the result. A gap lies between a cell's highest filled and lowest empty levels at Γ. The gap without tail states leaves about four orbitals per hundred atoms out of each band. The formation energy is from the elements' crystals, with no correction. The quench is many orders of magnitude faster than any real melt's, and the glass has no hydrogen or pores, so a deposited film may be denser or lighter. This composition may crystallise or unmix when it is really melted. In tests r²SCAN-D3 lowered the potential's resting cells by 20 to 75 meV/atom, so the potential's structures are approximate.", "check_against_measurements": "None of these values has been checked against measurements.", "atoms_in_the_cell": {"Ge": 21, "Se": 58}, "shows_crystalline_order": false, "formation_energy_ev_per_atom": -0.155, "r2scan_gap_ev": 1.441, "r2scan_gap_without_tail_states_ev": 1.885, "hse06_gap_ev": 1.978, "hse06_gap_without_tail_states_ev": 2.486, "relaxation": {"converged": true, "steps": 40, "energy_change_ev": -3.045, "largest_force_left_ev_per_angstrom": 0.049}, "structure_from_the_learned_potential": {"cubic_cell_side_angstrom": 13.791, "positions_angstrom": {"Ge": [[3.255, 10.904, 4.413], [10.045, 9.458, 5.293], [9.577, 9.967, 8.785], [3.225, 1.984, 9.161], [0.084, 4.887, 2.367], [3.188, 9.421, 10.17], [7.209, 4.444, 2.578], [5.057, 11.352, 12.675], [1.615, 13.355, 3.255], [10.179, 10.568, 12.335], [13.202, 10.94, 3.544], [1.297, 7.886, 4.071], [2.442, 13.382, 11.023], [11.498, 7.808, 8.18], [6.286, 3.76, 5.473], [9.67, 4.567, 0.1], [10.955, 2.578, 7.951], [7.313, 10.35, 0.801], [7.925, 2.13, 8.28], [3.647, 8.504, 6.702], [0.131, 3.38, 7.649]], "Se": [[8.443, 5.616, 12.126], [10.557, 6.221, 1.569], [9.338, 7.643, 9.183], [3.89, 12.693, 2.99], [13.221, 8.673, 2.801], [1.139, 4.931, 12.76], [0.687, 5.683, 7.747], [11.579, 7.287, 11.81], [11.7, 13.788, 11.882], [3.153, 8.959, 3.024], [3.929, 7.589, 8.857], [1.383, 1.883, 3.785], [1.456, 10.567, 8.974], [11.313, 7.457, 5.85], [6.744, 6.536, 1.504], [0.52, 12.045, 10.591], [6.429, 1.628, 6.495], [11.088, 11.472, 4.474], [5.219, 10.665, 10.403], [6.333, 5.637, 13.158], [11.587, 4.73, 3.084], [12.289, 9.459, 11.895], [8.384, 2.92, 1.203], [1.265, 8.643, 6.33], [11.513, 3.479, 12.858], [12.218, 3.039, 6.001], [2.142, 2.258, 7.045], [4.589, 10.658, 6.35], [10.811, 12.48, 13.619], [3.164, 12.693, 13.185], [12.723, 2.62, 9.545], [10.173, 1.796, 11.911], [5.19, 3.476, 3.375], [9.199, 4.149, 8.282], [0.012, 12.447, 1.764], [5.091, 5.283, 6.866], [13.019, 6.495, 9.477], [1.452, 5.498, 4.205], [4.817, 6.995, 5.247], [8.427, 10.452, 6.787], [9.099, 9.01, 13.766], [1.87, 1.909, 11.126], [0.401, 6.464, 0.609], [9.719, 0.571, 8.096], [8.305, 4.743, 4.673], [8.83, 11.359, 10.527], [0.799, 2.717, 1.633], [7.361, 10.493, 3.195], [2.183, 8.454, 12.119], [8.632, 8.548, 3.582], [2.79, 6.218, 11.668], [6.711, 2.079, 10.334], [5.201, 9.399, 0.216], [11.913, 10.146, 8.395], [1.067, 11.892, 5.19], [3.954, 13.516, 9.194], [7.016, 12.437, 13.494], [5.038, 3.539, 9.552]]}}, "structure_relaxed_by_dft": {"cubic_cell_side_angstrom": 13.791, "positions_angstrom": {"Ge": [[3.329, 11.161, 4.633], [10.174, 9.484, 5.368], [9.974, 10.208, 8.836], [1.801, 1.792, 8.937], [0.541, 4.731, 2.397], [3.635, 9.357, 10.099], [7.338, 4.013, 2.168], [5.39, 11.577, 12.558], [1.396, 13.561, 4.023], [10.438, 10.19, 12.366], [13.312, 10.915, 3.688], [1.722, 8.06, 3.85], [2.573, 13.429, 10.96], [11.866, 8.031, 8.197], [5.971, 3.643, 4.917], [10.302, 3.966, 0.162], [9.459, 3.182, 8.314], [7.527, 10.292, 0.643], [6.376, 3.059, 8.378], [4.06, 8.418, 6.63], [12.459, 3.186, 7.374]], "Se": [[9.42, 5.287, 12.145], [10.962, 5.749, 1.621], [9.852, 7.917, 9.456], [3.774, 13.293, 3.782], [13.392, 8.677, 2.957], [2.25, 5.053, 12.862], [0.002, 4.703, 6.309], [12.584, 6.999, 11.378], [12.399, 13.102, 12.687], [3.269, 9.586, 2.908], [4.458, 7.547, 8.8], [0.865, 1.958, 4.763], [1.886, 10.471, 8.941], [11.45, 7.525, 5.912], [6.881, 6.003, 0.913], [1.078, 11.563, 10.834], [5.741, 1.841, 6.426], [11.214, 11.489, 4.521], [5.469, 10.905, 10.29], [7.117, 5.127, 12.56], [12.217, 4.892, 3.482], [12.62, 9.152, 12.274], [8.695, 2.455, 1.007], [1.694, 8.221, 6.236], [12.197, 2.852, 13.065], [10.483, 2.325, 6.352], [13.712, 1.114, 7.668], [4.777, 10.677, 6.415], [11.064, 11.743, 0.287], [3.913, 13.384, 12.91], [11.403, 3.953, 9.4], [11.135, 1.08, 11.897], [5.318, 2.903, 2.767], [7.828, 4.871, 7.859], [0.146, 12.653, 2.203], [4.573, 5.173, 6.049], [13.65, 6.902, 9.293], [2.424, 5.906, 3.257], [5.432, 7.206, 5.159], [8.636, 10.51, 6.899], [8.985, 8.681, 13.484], [1.336, 1.642, 11.283], [0.202, 5.521, 0.168], [7.997, 1.729, 9.525], [8.046, 4.651, 4.353], [9.401, 11.561, 10.66], [1.461, 2.532, 2.446], [7.701, 10.536, 3.013], [2.517, 8.732, 12.121], [8.789, 8.552, 3.66], [3.621, 6.918, 13.163], [4.581, 3.692, 9.828], [5.283, 9.671, 0.174], [12.27, 10.376, 8.306], [1.062, 11.613, 5.548], [3.442, 0.068, 8.795], [7.444, 12.439, 13.413], [2.697, 3.933, 8.412]]}}, "run_times": ["a learned potential's quench at 0.5 K/ps in LAMMPS, 4 melts to a run, 4 runs (400 atoms): 6,623 to 6,676 s each on 4 vCPUs (AMD EPYC).", "a learned potential's quench of 6 small cells in LAMMPS (81 atoms): 194 s on 4 vCPUs (AMD EPYC).", "r²SCAN-D3 relaxation, 6 runs (79 to 81 atoms): 305 to 1,055 s each on 16 vCPUs (Intel Xeon).", "r²SCAN-D3 single point, 6 runs (79 to 81 atoms): 25 to 58 s each on 16 vCPUs (Intel Xeon).", "HSE06 single point, 6 runs (79 to 81 atoms): 288 to 907 s each on 16 vCPUs (Intel Xeon)."]}